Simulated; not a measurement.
{"film": "RhAl", "about": "The clean faces of a conductor for atomic layer deposition.", "method": "Plane-wave PAW DFT, with no Hubbard U or spin–orbit coupling. rev-vdW-DF2 made the structures, and the other functionals are single points on those. Each energy had a search for lower electronic states, and is extrapolated to no smearing. optB88-vdW is close kin to rev-vdW-DF2, so their agreement shows little, and RPBE has no dispersion, which leaves layered and molecular crystals strained or unbound. Each slab is at least 12 Å thick, with the same ending on both sides and its middle held, and was shaken and relaxed in the face's smallest cell, so no larger reconstruction was searched. optB88-vdW and RPBE have spin on a slab only where rev-vdW-DF2 found a moment. Only up to nine faces with the smallest cells were tried, and none whose two sides can't be alike. Surface energies are at the middle of the range of chemical potentials, whose limits are where the film lies beside its neighbours among the solids that were calculated, by each functional's static energies. The indices are those of a cell with sides of 2.990, 2.990 and 2.990 Å.", "lab_check": "These surface energies and work functions haven't been checked against measurements.", "crystal_in_rev-vdW-DF2": {"space_group": "Pm-3m (221)", "cell_of_the_indices": {"a_Å": 2.99, "b_Å": 2.99, "c_Å": 2.99, "alpha": 90.0, "beta": 90.0, "gamma": 90.0}}, "Al-poor_and_rich_neighbours": {"rev-vdW-DF2": ["Rh", "Rh2Al5"], "r²SCAN+rVV10": ["Rh", "Rh2Al5"], "optB88-vdW": ["Rh", "Rh2Al5"], "RPBE": ["Rh", "Rh2Al5"]}, "faces": [{"face": "(110)", "outer_planes_as_cut_with_their_depths_in_Å": "AlRh 0.0; AlRh 2.1; AlRh 4.2; AlRh 6.3", "cell_in_Å²": 12.6, "surface_energy_in_J/m²": {"rev-vdW-DF2": 1.97, "r²SCAN+rVV10": 2.27, "optB88-vdW": 1.82, "RPBE": 1.58}, "work_function_in_eV": {"rev-vdW-DF2": 5.04, "r²SCAN+rVV10": 4.98, "optB88-vdW": 5.04, "RPBE": 4.72}, "largest_move_in_rev-vdW-DF2_in_Å": 0.11}, {"face": "(210), ending 1", "outer_planes_as_cut_with_their_depths_in_Å": "Al 0.0; Rh 0.7; Al 1.3; Rh 2.0", "cell_in_Å²": 20.0, "surface_energy_in_J/m²": {"rev-vdW-DF2": 2.18, "r²SCAN+rVV10": 2.44, "optB88-vdW": 2.04, "RPBE": 1.87}, "rev-vdW-DF2_at_the_Al-poor_and_rich_limits": [2.55, 1.8], "work_function_in_eV": {"rev-vdW-DF2": 4.3, "r²SCAN+rVV10": 4.24, "optB88-vdW": 4.31, "RPBE": 4.03}, "largest_move_in_rev-vdW-DF2_in_Å": 0.22}, {"face": "(111), ending 1", "outer_planes_as_cut_with_their_depths_in_Å": "Al 0.0; Rh 0.9; Al 1.7; Rh 2.6", "cell_in_Å²": 15.5, "surface_energy_in_J/m²": {"rev-vdW-DF2": 2.21, "r²SCAN+rVV10": 2.53, "optB88-vdW": 2.06, "RPBE": 1.94}, "rev-vdW-DF2_at_the_Al-poor_and_rich_limits": [2.69, 1.73], "work_function_in_eV": {"rev-vdW-DF2": 4.62, "r²SCAN+rVV10": 4.64, "optB88-vdW": 4.63, "RPBE": 4.38}, "largest_move_in_rev-vdW-DF2_in_Å": 0.12}, {"face": "(211)", "outer_planes_as_cut_with_their_depths_in_Å": "AlRh 0.0; AlRh 1.2; AlRh 2.4; AlRh 3.7", "cell_in_Å²": 21.9, "surface_energy_in_J/m²": {"rev-vdW-DF2": 2.26, "r²SCAN+rVV10": 2.57, "optB88-vdW": 2.09, "RPBE": 1.87}, "work_function_in_eV": {"rev-vdW-DF2": 4.64, "r²SCAN+rVV10": 4.52, "optB88-vdW": 4.65, "RPBE": 4.29}, "largest_move_in_rev-vdW-DF2_in_Å": 0.16}, {"face": "(210), ending 2", "outer_planes_as_cut_with_their_depths_in_Å": "Rh 0.0; Al 0.7; Rh 1.3; Al 2.0", "cell_in_Å²": 20.0, "surface_energy_in_J/m²": {"rev-vdW-DF2": 2.57, "r²SCAN+rVV10": 2.88, "optB88-vdW": 2.38, "RPBE": 2.08}, "rev-vdW-DF2_at_the_Al-poor_and_rich_limits": [2.2, 2.95], "work_function_in_eV": {"rev-vdW-DF2": 4.58, "r²SCAN+rVV10": 4.36, "optB88-vdW": 4.58, "RPBE": 4.17}, "largest_move_in_rev-vdW-DF2_in_Å": 0.2}, {"face": "(111), ending 2", "outer_planes_as_cut_with_their_depths_in_Å": "Rh 0.0; Al 0.9; Rh 1.7; Al 2.6", "cell_in_Å²": 15.5, "surface_energy_in_J/m²": {"rev-vdW-DF2": 2.64, "r²SCAN+rVV10": 2.98, "optB88-vdW": 2.44, "RPBE": 2.14}, "rev-vdW-DF2_at_the_Al-poor_and_rich_limits": [2.16, 3.12], "work_function_in_eV": {"rev-vdW-DF2": 4.91, "r²SCAN+rVV10": 4.74, "optB88-vdW": 4.92, "RPBE": 4.5}, "largest_move_in_rev-vdW-DF2_in_Å": 0.18}, {"face": "(100), ending 1", "outer_planes_as_cut_with_their_depths_in_Å": "Al 0.0; Rh 1.5; Al 3.0; Rh 4.5", "cell_in_Å²": 8.9, "surface_energy_in_J/m²": {"rev-vdW-DF2": 2.82, "r²SCAN+rVV10": 3.08, "optB88-vdW": 2.7, "RPBE": 2.54}, "rev-vdW-DF2_at_the_Al-poor_and_rich_limits": [3.65, 1.99], "work_function_in_eV": {"rev-vdW-DF2": 4.21, "r²SCAN+rVV10": 4.1, "optB88-vdW": 4.22, "RPBE": 3.94}, "largest_move_in_rev-vdW-DF2_in_Å": 0.12, "magnetic_in": ["r²SCAN+rVV10"]}, {"face": "(100), ending 2", "outer_planes_as_cut_with_their_depths_in_Å": "Rh 0.0; Al 1.5; Rh 3.0; Al 4.5", "cell_in_Å²": 8.9, "surface_energy_in_J/m²": {"rev-vdW-DF2": 3.14, "r²SCAN+rVV10": 3.44, "optB88-vdW": 2.92, "RPBE": 2.54}, "rev-vdW-DF2_at_the_Al-poor_and_rich_limits": [2.3, 3.97], "work_function_in_eV": {"rev-vdW-DF2": 4.72, "r²SCAN+rVV10": 4.33, "optB88-vdW": 4.73, "RPBE": 4.17}, "largest_move_in_rev-vdW-DF2_in_Å": 0.15}], "lowest": {"rev-vdW-DF2": "(110)", "r²SCAN+rVV10": "(110)", "optB88-vdW": "(110)", "RPBE": "(110)"}, "lowest_slab_in_rev-vdW-DF2": {"cell": {"a_Å": 2.99, "b_Å": 4.228, "c_Å": 26.0, "alpha": 90.0, "beta": 90.0, "gamma": 90.0}, "fractional_positions": "Al 0.0001 0.0005 0.2267; Rh 0.5000 0.5005 0.2345; Al 0.0000 0.5004 0.3110; Rh 0.5001 0.0004 0.3140; Al 0.0001 0.0002 0.3930; Rh 0.5001 0.5002 0.3940; Al 0.0000 0.5000 0.4747; Rh 0.5000 0.0000 0.4747; Al 0.0000 0.0000 0.5564; Rh 0.5000 0.5000 0.5554; Al 0.0000 0.4999 0.6384; Rh 0.5000 0.9999 0.6354; Al 0.0001 0.9999 0.7227; Rh 0.5001 0.4999 0.7149"}, "run_times": ["rev-vdW-DF2 relaxation of a slab, 8 runs (11 to 22 atoms): 13 to 26 s each on 16 vCPUs (AMD EPYC).", "rev-vdW-DF2 single point, with a search for lower electronic states, 8 runs (11 to 22 atoms): 26 to 45 s each on 16 vCPUs (AMD EPYC).", "r²SCAN+rVV10 single point, with a search for lower electronic states, 8 runs (11 to 22 atoms): 63 to 126 s each on 16 vCPUs (AMD EPYC).", "optB88-vdW single point, with a search for lower electronic states, 8 runs (11 to 22 atoms): 7 to 14 s each on 16 vCPUs (AMD EPYC).", "RPBE single point, with a search for lower electronic states, 8 runs (11 to 22 atoms): 5 to 11 s each on 16 vCPUs (AMD EPYC)."]}